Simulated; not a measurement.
{"series": "On bare monoclinic WO₃(001), HL hands one L to one W atom, while the rest of it bonds to an O atom", "what_changes": "the ligand L", "about": "These values are gathered from the members' own records, and the series may have further members that aren't given here. A pair of members is compared in the methods that have both. The methods disagree on it if two put it in opposite orders, each by more than any stated margin, and it's otherwise too close to tell if one is within that margin. Signs are counted likewise. A percentage is null where the mean size is within the margin. Agreement between methods doesn't show that they're right.", "quantities": [{"quantity": "the adsorption energy, in eV", "methods_and_checks": ["A model of a step in thermal atomic layer etching. Materials and reagents are varied systematically, so this pair needn't be a known or workable etch. A star marks what is bound to the surface. Each gas is the one written molecule, though some would condense or form dimers, as those of Al and Ga do strongly. Plane-wave PAW DFT on slabs in the DFT code, with no zero-point terms. A learned potential proposed the structures, r²SCAN+rVV10 converged them, and any other method is a single point on those. This sort of step hasn't been checked against measurements on surfaces. RPBE has no dispersion term, so can put a state that dispersion binds, as it does a large adsorbed molecule, far too high. The methods' agreement is therefore also counted without it. A search with twice the effort and another seed led DFT to a highest saddle or a product over 0.1 eV lower in 8 of 28 repeated cases (by up to 1.19 eV), and to another sort of outcome in 3. On bare oxides alone, it found a lower one in 4 of 7."], "members": [{"member": "acac", "note": "O* + Hacac → O–H* + acac*. acac is acetylacetonate. The gap all but closes on the way. HSE06-D3(BJ) is less sure here. Its own record lists a doubt.", "r²SCAN+rVV10": -1.41, "HSE06-D3(BJ)": -1.18, "rev-vdW-DF2": -1.13, "RPBE": 0.13}, {"member": "hfac", "note": "O* + Hhfac → O–H* + hfac*. hfac is hexafluoroacetylacetonate. HSE06-D3(BJ) is less sure here. Its own record lists a doubt.", "r²SCAN+rVV10": -1.03, "HSE06-D3(BJ)": -0.8, "rev-vdW-DF2": -0.66, "RPBE": 0.75, "ωB97M-V": -1.04}], "agreement": {"margin": 0.03, "all methods but RPBE": {"on_each_member's_sign": {"agree": 2, "disagree": 0}, "on_each_pair's_order": {"agree": 1, "disagree": 0}}, "all methods": {"on_each_member's_sign": {"agree": 0, "disagree": 2}, "on_each_pair's_order": {"agree": 1, "disagree": 0}}, "HSE06-D3(BJ) against r²SCAN+rVV10": {"on_each_member's_sign": {"agree": 2, "disagree": 0}, "on_each_pair's_order": {"agree": 1, "disagree": 0}, "mean_difference": 0.23, "mean_absolute_difference_as_percent_of_the_mean_size": 18.9, "mean_absolute_difference_in_changes_between_members_as_percent_of_their_mean_size": 0.0}, "rev-vdW-DF2 against r²SCAN+rVV10": {"on_each_member's_sign": {"agree": 2, "disagree": 0}, "on_each_pair's_order": {"agree": 1, "disagree": 0}, "mean_difference": 0.325, "mean_absolute_difference_as_percent_of_the_mean_size": 26.6, "mean_absolute_difference_in_changes_between_members_as_percent_of_their_mean_size": 23.7}, "RPBE against r²SCAN+rVV10": {"on_each_member's_sign": {"agree": 0, "disagree": 2}, "on_each_pair's_order": {"agree": 1, "disagree": 0}, "mean_difference": 1.66, "mean_absolute_difference_as_percent_of_the_mean_size": 136.1, "mean_absolute_difference_in_changes_between_members_as_percent_of_their_mean_size": 63.2}}}]}